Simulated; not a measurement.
{"material": "Fm-3m GeTe(100) on R3m ZrCl₂(0001)", "family": "junctions of semiconductors and insulators", "design": {"substrate": "ZrCl2", "film": "GeTe Fm-3m", "fit": 1}, "method": "One abrupt interface between two stoichiometric slabs in vacuum, at 0 K, with the film strained to the substrate. The bulk runs that line the slabs up are on that build too, but HSE06's edges are from an earlier one, and keep the places that they have there against the middle of r²SCAN+rVV10's gap. Indices are on the axes of each space group's standard setting. Each crystal was relaxed beforehand in r²SCAN+rVV10 in VASP. The learned potential PET-MAD ranked its faces and endings, and with D3 chose the arrangement, and but for magnetic metals and some other magnets set the film's thinning and inner displacements and each slab's far face, which DFT at first holds as they are. On earlier builds of our DFT code (PAW, 480 eV, dipole correction), r²SCAN+rVV10 first relaxed up to 6 Å on each side of the interface, and the same atoms of each slab alone, for up to three pairs of endings. The reported pair is the one that then had the highest work of separation less the cost of its two cuts, which is the potential's less what the bare slabs gain in DFT. Our DFT code's own optimiser moved every atom of the film, in the joined cell and alone, and the substrate's outer layers in the joined cell. The bare substrate stayed as it was. In the joined cell and the film alone the film also started from the evenly strained crystal's heights, and the lower result counts. Band edges are those of the unstrained bulk crystals in HSE06, plus any spin–orbit shift, lined up by the atoms' potentials in each slab's middle, and followed to the interface along any field there. The spin–orbit shifts of GeTe are HSE06's own, on that build. They're how far the whole zone's edges move, against the mean potential, when the coupling is turned on. The spin–orbit shifts of ZrCl₂ are from r²SCAN in VASP.", "check_against_measurements": {"summary": "The valence offsets were compared with published measurements on 103 pairs, whatever face was measured, and the conduction offsets on 40, many of them derived from measured gaps. They were 0.91 and 0.93 eV off (root mean square). Half of the valence offsets were within 0.38 eV, but 19 missed by over 1 eV, and the worst by 3.9 eV. Sorted afterwards, those with a face that is said to be made neutral by a partly filled plane, or with a warning of a field, did no better than predicting no change, and those with a gap of over 6 eV were about 1.2 eV off. The work and the dipole are unchecked. About a fifth of the library was added after this comparison: most of its magnets, ordered alloys and semimetals, every crystal of over 24 atoms, and those with Pr, Nd or a noble gas.", "properties": {"valence offset": {"bar": "missed, with a mean error in a change of 0.92 eV, against a bar of 0.35 and 1.76 for predicting no change", "least_change_taken_as_resolved": "0.95 eV"}, "conduction offset": {"bar": "missed, with a mean error in a change of 0.70 eV, against a bar of 0.35 and 1.42 for predicting no change", "least_change_taken_as_resolved": "0.95 eV"}}}, "known_limit": "Our DFT code often warns that a k-mesh, which is shifted off Γ, lacks the crystal's symmetry. For 107 bulk crystals with that warning, the HSE06 gaps were within 0.1 eV of VASP's. Its effect on the slabs is untested.", "warnings": ["Nothing tests how far the two crystals would react in time, or whether this interface could be grown. Other faces, endings or oxygen contents can give very different values."], "caution": "Some of these results are doubtful; see the notes after them.", "substrate": {"formula": "ZrCl2", "space_group": "R3m", "lattice_lengths_A": [3.389, 3.389, 19.423], "face": "(0001)", "cells_in_the_ending": 1, "outer_planes_before_relaxing": "Cl, Zr at 1.7 Å", "on_the_relaxed_bare_face": "each element's outermost atom lies at a depth of 0.0 Å for Cl and 1.7 Å for Zr", "hse06_gap_eV": 1.36, "r2scan_rvv10_gap_without_spin_orbit_coupling_eV": 1.02, "spin_orbit_coupling_included": true, "bare_ionisation_energy_eV": 4.36, "bare_electron_affinity_eV": 3.0}, "film": {"formula": "GeTe", "space_group": "Fm-3m", "lattice_lengths_A": [5.945, 5.945, 5.945], "face": "(100)", "cells_in_the_ending": 1, "outer_planes_before_relaxing": "GeTe, GeTe at 3.0 Å", "on_the_relaxed_bare_face": "each element's outermost atom lies at a depth of 0.0 Å for Te and 0.3 Å for Ge", "note": "The lattice lengths are the unstrained crystal's, and the bare levels the strained film's.", "hse06_gap_eV": 0.26, "r2scan_rvv10_gap_without_spin_orbit_coupling_eV": 0.12, "spin_orbit_coupling_included": true, "bare_ionisation_energy_eV": 4.24, "bare_electron_affinity_eV": 3.98}, "fit": "3 cells of GeTe(100) on 5 of ZrCl₂(0001), with [001] along [10-10], in 49.7 Å² and 108 atoms; the film is strained by −1.3% and −5.0% in the plane, and started at +1.1% along its normal", "values": {"valence_offset_eV": 0.25, "conduction_offset_eV": -0.85, "work_of_separation_J_per_m2": 0.29, "shortest_distance_across_A": 3.68, "interface_dipole_eV": 0.13, "alignment": "straddling (type I), with the lower conduction edge in GeTe and the higher valence edge in GeTe"}, "standard_errors": {}, "definitions": {"valence_offset_eV": "The film's valence edge less the substrate's.", "conduction_offset_eV": "The film's conduction edge less the substrate's.", "work_of_separation_J_per_m2": "The energy to part the interface into two relaxed slabs, with the film still strained.", "shortest_distance_across_A": "The shortest distance between an atom of the substrate and one of the film.", "interface_dipole_eV": "How far joining raises the film's levels against the substrate's, from where a common vacuum level puts them."}, "search": ["the learned potential PET-MAD, with D3's dispersion, relaxed 32 placings, and has a work of separation of 0.26 J/m² for this one", "ZrCl₂ ends, before relaxing and in one cell of its face, in Cl, Zr at 1.7 Å", "GeTe ends, before relaxing and in one cell of its face, in GeTe, GeTe at 3.0 Å"], "other_endings": [], "bonding": "shortest distance across 3.68 Å (Te–Cl, the film's atom first); contacts within 1.17 times their covalent radii and 0.7 Å of both atoms' shortest: none", "structure": {"cell_A": [[0.0, 5.87, 0.0], [-8.472, -2.935, 0.0], [0.0, 0.0, 60.48]], "symbols": "Cl Zr Cl Cl Zr Cl Cl Zr Cl Cl Zr Cl Cl Zr Cl Cl Zr Cl Cl Zr Cl Cl Zr Cl Cl Zr Cl Cl Zr Cl Cl Zr Cl Cl Zr Cl Cl Zr Cl Cl Zr Cl Cl Zr Cl Cl Zr Cl Cl Zr Cl Cl Zr Cl Cl Zr Cl Cl Zr Cl Ge Te Ge Te Ge Te Ge Te Ge Te Ge Te Ge Te Ge Te Ge Te Ge Te Ge Te Ge Te Ge Te Ge Te Ge Te Ge Te Ge Te Ge Te Ge Te Ge Te Ge Te Ge Te Ge Te Ge Te", "substrate_atoms": 60, "positions_from_the_learned_potential_A": [[-5.08, 0.98, 6.62], [-5.08, 2.93, 8.34], [-5.08, 0.98, 10.05], [-5.08, 2.93, 13.08], [-6.78, 1.96, 14.79], [-6.78, 0.0, 16.5], [-6.78, 1.96, 19.55], [-5.08, 0.98, 21.26], [-6.78, 1.96, 22.98], [-5.08, 0.99, 26.0], [-5.08, 2.95, 27.72], [-5.08, 1.0, 29.44], [-1.69, 0.98, 6.62], [-1.7, 2.93, 8.34], [-1.69, 0.98, 10.05], [-1.69, 2.93, 13.08], [-3.39, 1.96, 14.79], [-3.39, 0.0, 16.5], [-3.39, 1.96, 19.55], [-1.69, 0.98, 21.26], [-3.39, 1.96, 22.98], [-1.69, 0.99, 26.0], [-1.69, 2.94, 27.72], [-1.68, 0.98, 29.44], [-3.39, 3.91, 6.62], [-3.39, 0.0, 8.34], [-3.39, 3.91, 10.05], [-3.39, -0.0, 13.08], [-5.08, -0.98, 14.79], [-5.08, 2.93, 16.5], [-5.08, -0.98, 19.55], [-3.39, 3.91, 21.26], [-5.08, -0.98, 22.98], [-3.38, 3.93, 26.0], [-3.38, 0.02, 27.72], [-3.38, 3.93, 29.44], [-6.78, -1.96, 6.62], [-6.78, 0.0, 8.34], [-6.78, -1.96, 10.05], [-6.78, -0.0, 13.08], [-0.0, 1.96, 14.79], [-8.47, -2.93, 16.5], [0.0, 1.96, 19.55], [-6.78, -1.96, 21.26], [-8.47, -0.98, 22.98], [-6.77, -1.95, 26.0], [-6.77, 0.01, 27.72], [-6.78, -1.95, 29.44], [-8.47, 0.98, 6.62], [-0.0, 0.0, 8.34], [-8.47, 0.98, 10.05], [-0.0, -0.0, 13.08], [-1.69, 4.89, 14.79], [-1.69, 2.93, 16.5], [-1.69, 4.89, 19.55], [-0.0, 3.91, 21.26], [-1.69, 4.89, 22.98], [-8.47, 0.99, 26.0], [-8.47, -2.93, 27.72], [-8.47, 0.98, 29.43], [-8.43, 2.7, 53.69], [-8.37, -0.44, 53.86], [-8.42, -0.34, 51.04], [-8.39, 2.49, 50.87], [-8.4, 2.58, 48.0], [-8.39, -0.41, 47.82], [-8.4, -0.35, 45.0], [-8.39, 2.52, 44.82], [-8.4, 2.58, 41.99], [-8.39, -0.41, 41.82], [-8.4, -0.35, 38.99], [-8.39, 2.52, 38.81], [-8.41, 2.57, 35.79], [-8.38, -0.48, 35.88], [-8.4, -0.3, 33.13], [-8.38, 2.42, 32.85], [-5.61, -0.23, 53.69], [-5.55, 2.49, 53.86], [-5.6, 2.6, 51.04], [-5.56, -0.44, 50.87], [-5.58, -0.35, 48.0], [-5.56, 2.52, 47.82], [-5.58, 2.58, 45.0], [-5.56, -0.41, 44.82], [-5.58, -0.35, 41.99], [-5.56, 2.52, 41.82], [-5.58, 2.58, 38.99], [-5.56, -0.41, 38.81], [-5.58, -0.37, 35.81], [-5.56, 2.44, 35.89], [-5.58, 2.63, 33.13], [-5.55, -0.54, 32.85], [-2.78, 2.7, 53.69], [-2.72, -0.44, 53.86], [-2.77, -0.34, 51.04], [-2.74, 2.49, 50.87], [-2.76, 2.58, 48.0], [-2.74, -0.41, 47.82], [-2.76, -0.35, 45.0], [-2.74, 2.52, 44.82], [-2.76, 2.58, 41.99], [-2.74, -0.41, 41.82], [-2.76, -0.35, 38.99], [-2.74, 2.52, 38.81], [-2.76, 2.57, 35.8], [-2.73, -0.49, 35.88], [-2.76, -0.31, 33.13], [-2.73, 2.4, 32.85]], "relaxed_positions_A": [[-5.08, 0.98, 6.62], [-5.08, 2.93, 8.34], [-5.08, 0.98, 10.05], [-5.08, 2.93, 13.08], [-6.78, 1.96, 14.79], [-6.78, 0.0, 16.5], [-6.78, 1.96, 19.55], [-5.08, 0.98, 21.26], [-6.78, 1.96, 22.98], [-5.08, 1.0, 26.0], [-5.08, 2.95, 27.71], [-5.08, 1.01, 29.42], [-1.69, 0.98, 6.62], [-1.7, 2.93, 8.34], [-1.69, 0.98, 10.05], [-1.69, 2.93, 13.08], [-3.39, 1.96, 14.79], [-3.39, 0.0, 16.5], [-3.39, 1.96, 19.55], [-1.69, 0.98, 21.26], [-3.39, 1.96, 22.98], [-1.69, 0.99, 26.0], [-1.7, 2.95, 27.71], [-1.69, 0.99, 29.43], [-3.39, 3.91, 6.62], [-3.39, -0.0, 8.34], [-3.39, 3.91, 10.05], [-3.39, 0.0, 13.08], [-5.08, -0.98, 14.79], [-5.08, 2.93, 16.5], [-5.08, -0.98, 19.55], [-3.39, 3.91, 21.26], [-5.08, -0.98, 22.98], [-3.39, 3.93, 26.0], [-3.39, 0.02, 27.71], [-3.39, 3.94, 29.42], [-6.78, -1.96, 6.62], [-6.78, -0.0, 8.34], [-6.78, -1.96, 10.05], [-6.78, 0.0, 13.08], [0.0, 1.96, 14.79], [-8.47, -2.93, 16.5], [0.0, 1.96, 19.55], [-6.78, -1.96, 21.26], [-8.47, -0.98, 22.98], [-6.78, -1.94, 26.0], [-6.78, 0.01, 27.71], [-6.78, -1.95, 29.43], [-8.47, 0.98, 6.62], [-0.0, 0.0, 8.34], [-8.47, 0.98, 10.05], [0.0, 0.0, 13.08], [-1.69, 4.89, 14.79], [-1.69, 2.93, 16.5], [-1.69, 4.89, 19.55], [0.0, 3.91, 21.26], [-1.69, 4.89, 22.98], [-8.47, 0.99, 26.0], [-8.47, -2.92, 27.72], [-8.47, 0.98, 29.43], [-8.45, 2.67, 53.46], [-8.45, -0.46, 53.78], [-8.46, -0.29, 50.94], [-8.44, 2.5, 50.71], [-8.46, 2.7, 47.59], [-8.45, -0.42, 47.76], [-8.46, -0.25, 44.87], [-8.44, 2.52, 44.74], [-8.46, 2.69, 41.64], [-8.44, -0.42, 41.78], [-8.46, -0.24, 38.92], [-8.44, 2.51, 38.76], [-8.45, 2.63, 35.6], [-8.44, -0.45, 35.8], [-8.45, -0.27, 33.04], [-8.44, 2.48, 32.79], [-5.63, -0.26, 53.46], [-5.62, 2.48, 53.78], [-5.63, 2.64, 50.94], [-5.62, -0.44, 50.71], [-5.64, -0.24, 47.59], [-5.62, 2.52, 47.76], [-5.64, 2.69, 44.87], [-5.62, -0.42, 44.74], [-5.64, -0.25, 41.64], [-5.62, 2.52, 41.78], [-5.63, 2.69, 38.92], [-5.62, -0.42, 38.76], [-5.62, -0.31, 35.6], [-5.61, 2.48, 35.8], [-5.62, 2.66, 33.04], [-5.61, -0.48, 32.78], [-2.81, 2.67, 53.46], [-2.8, -0.46, 53.78], [-2.81, -0.29, 50.94], [-2.8, 2.5, 50.71], [-2.81, 2.7, 47.59], [-2.8, -0.41, 47.76], [-2.81, -0.25, 44.87], [-2.8, 2.52, 44.74], [-2.81, 2.69, 41.64], [-2.79, -0.42, 41.78], [-2.81, -0.24, 38.92], [-2.79, 2.51, 38.76], [-2.8, 2.62, 35.6], [-2.79, -0.45, 35.8], [-2.8, -0.28, 33.04], [-2.79, 2.46, 32.78]], "largest_force_eV_per_A": 0.016}, "notes_on_the_results": {"warnings": ["In the slab of GeTe, the elements' potentials have shifted from the bulk's by amounts that differ by 0.26 eV, and their mean places its edges.", "Spin–orbit coupling may close or invert GeTe's gap, so its edges may be out by a few tenths of an eV.", "The film is thin, and has vacuum above it, so one under an electrode could keep more polarisation. Where the cell is wide enough, it may have lost its field by splitting into columns that are polarised in opposite directions, in a pattern that depends on the cell and can differ between the joined cell and the film alone. The comparison with measurements had nearly rigid films, and doesn't test a freed one.", "The comparison with measurements had no search of the whole zone, and took every spin–orbit shift from r²SCAN, so it doesn't test how the edges of GeTe are found here."]}, "run_times": ["structure search with the learned potential PET-MAD and D3 (108 atoms): 160 s on 16 vCPUs (AMD EPYC).", "r²SCAN+rVV10 potentials and edges of a bulk crystal in our DFT code, 2 runs (2 to 3 atoms): 3 to 5 s each on 16 vCPUs (AMD EPYC).", "HSE06 band edges of a bulk crystal in our DFT code, 2 runs (2 to 3 atoms): 5 to 15 s each on 16 vCPUs (AMD EPYC, Intel Xeon).", "r²SCAN+rVV10 relaxation of a slab in our DFT code, 3 runs (48 to 108 atoms): 35 to 451 s each on 16 vCPUs (AMD EPYC).", "r²SCAN+rVV10 single point of a slab in our DFT code, 3 runs (48 to 108 atoms): 33 to 187 s each on 16 vCPUs (AMD EPYC, Intel Xeon).", "r²SCAN+rVV10 single point of a slab in our DFT code, 3 runs (108 atoms): 104 to 324 s each on 16 vCPUs (AMD EPYC, Intel Xeon).", "r²SCAN+rVV10 single point of a slab in our DFT code, 4 runs (48 to 60 atoms): 42 to 384 s each on 8 vCPUs (AMD EPYC, Intel Xeon).", "potentials and band edges of a bulk crystal in our DFT code, in r²SCAN+rVV10, 2 runs (2 to 3 atoms): 4 s each on 16 vCPUs (AMD EPYC).", "r²SCAN+rVV10 relaxation of a slab in our DFT code, by its own optimiser, 2 runs (108 atoms): 170 to 200 s each on 32 vCPUs (Intel Xeon).", "r²SCAN+rVV10 relaxation of a slab in our DFT code, by its own optimiser, 2 runs (48 atoms): 24 to 80 s each on 16 vCPUs (AMD EPYC, Intel Xeon).", "HSE06 band edges of ZrCl₂, at listed points and over the zone, in our DFT code (3 atoms): 15 s on 16 vCPUs (AMD EPYC).", "HSE06 band edges of GeTe, at listed points and over the zone, in our DFT code (2 atoms): 10 s on 16 vCPUs (AMD EPYC).", "HSE06 band edges of GeTe over the zone, without and with spin–orbit coupling, each started from r²SCAN, in our DFT code (2 atoms): 27 s on 16 vCPUs (Intel Xeon)."]}